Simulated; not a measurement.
{"material": "amorphous Si₆₁Ta₁₈Al₁₆Ti₅ oxide", "family": "silicate, aluminate and oxynitride glasses", "design": {"Al": 16, "Mg": 0, "Sr": 0, "La": 0, "Y": 0, "Sc": 0, "Ta": 18, "Ti": 5, "nitrogen": 0}, "nominal_atomic_percent": {"Si": 20.27, "Ta": 5.98, "Al": 5.32, "Ti": 1.66, "O": 66.78}, "method": "One small cell of this glass, which a learned potential quenched from the melt. r²SCAN in the DFT code relaxed the atoms without spin, in a cell whose volume the potential had set, and HSE06 was run on the result. A gap lies between a cell's highest filled and lowest empty levels at Γ, so tail and defect states count. The formation energy is from the elements' crystals and O₂ and N₂ molecules, with no correction. The quench is many orders of magnitude faster than any real melt's, and the glass has no hydrogen or pores, so a deposited film may be denser or lighter. This composition may crystallise or unmix when it is really melted.", "check_against_measurements": "None of these values has been checked against measurements.", "atoms_in_the_cell": {"Al": 3, "O": 53, "Si": 17, "Ta": 5, "Ti": 1}, "shows_crystalline_order": false, "formation_energy_ev_per_atom": -2.924, "r2scan_gap_ev": 3.977, "hse06_gap_ev": 5.244, "relaxation": {"converged": true, "steps": 8, "energy_change_ev": -0.146, "largest_force_left_ev_per_angstrom": 0.042}, "structure_from_the_learned_potential": {"cubic_cell_side_angstrom": 10.758, "positions_angstrom": {"Al": [[4.526, 4.833, 9.165], [3.304, 6.299, 3.345], [4.845, 9.397, 0.503]], "O": [[1.447, 4.853, 6.348], [0.916, 10.098, 9.249], [1.902, 2.351, 2.169], [7.484, 6.806, 1.532], [0.53, 1.727, 8.252], [6.346, 3.367, 6.451], [10.094, 5.637, 5.042], [5.686, 3.606, 8.973], [7.544, 1.765, 8.278], [8.016, 4.392, 8.07], [10.256, 1.99, 10.74], [3.551, 4.851, 10.53], [5.145, 9.626, 5.176], [10.552, 4.147, 9.185], [7.845, 9.33, 2.303], [1.14, 4.992, 1.17], [8.944, 4.973, 2.736], [9.975, 9.851, 0.475], [8.464, 7.311, 3.895], [3.435, 8.416, 6.966], [0.004, 6.842, 2.71], [1.586, 2.537, 4.831], [5.942, 7.987, 3.325], [10.325, 1.137, 3.185], [0.761, 7.578, 0.271], [2.541, 7.037, 2.006], [4.842, 5.641, 2.944], [5.378, 7.032, 5.804], [5.892, 8.201, 7.985], [5.72, 3.381, 3.945], [7.2, 0.01, 6.384], [8.06, 0.967, 1.527], [1.005, 7.521, 5.772], [6.686, 4.265, 1.618], [5.028, 1.371, 5.529], [3.161, 9.402, 0.152], [6.796, 0.435, 3.809], [4.3, 6.099, 8.071], [1.895, 2.776, 10.177], [2.364, 4.976, 3.946], [3.476, 7.819, 4.326], [5.595, 10.539, 1.524], [7.515, 9.899, 8.934], [1.201, 10.714, 1.626], [9.52, 10.753, 7.609], [8.085, 7.191, 9.149], [10.314, 6.289, 7.631], [2.109, 10.326, 4.293], [4.242, 3.323, 1.778], [8.71, 5.091, 0.048], [6.015, 8.409, 10.526], [3.762, 3.673, 5.796], [1.201, 10.23, 6.756]], "Si": [[6.086, 0.185, 5.226], [7.446, 7.85, 2.748], [6.94, 8.385, 9.203], [2.256, 3.977, 5.207], [7.931, 0.237, 7.819], [5.363, 4.178, 2.571], [7.95, 5.245, 1.464], [0.391, 2.7, 9.548], [0.329, 0.146, 7.952], [5.065, 8.114, 4.645], [9.602, 6.17, 3.617], [7.002, 10.73, 2.266], [4.715, 7.407, 7.268], [6.874, 3.223, 7.964], [0.36, 6.064, 6.23], [1.096, 6.581, 1.527], [5.179, 2.988, 5.405]], "Ta": [[2.539, 3.699, 0.931], [2.155, 9.009, 5.664], [9.149, 5.514, 8.981], [9.944, 0.72, 1.345], [1.242, 9.438, 0.21]], "Ti": [[1.38, 1.222, 3.502]]}}, "structure_relaxed_by_dft": {"cubic_cell_side_angstrom": 10.758, "positions_angstrom": {"Al": [[4.506, 4.837, 9.178], [3.316, 6.297, 3.362], [4.855, 9.425, 0.499]], "O": [[1.472, 4.845, 6.337], [0.911, 10.129, 9.247], [1.818, 2.373, 2.175], [7.448, 6.784, 1.564], [0.565, 1.751, 8.214], [6.364, 3.385, 6.43], [10.119, 5.589, 5.01], [5.64, 3.589, 8.948], [7.551, 1.793, 8.268], [7.97, 4.433, 8.098], [10.27, 1.942, 10.699], [3.519, 4.851, 10.526], [5.114, 9.632, 5.212], [10.508, 4.12, 9.176], [7.859, 9.313, 2.285], [1.121, 5.009, 1.153], [8.938, 4.963, 2.712], [9.966, 9.854, 0.475], [8.48, 7.293, 3.898], [3.442, 8.398, 6.975], [0.014, 6.841, 2.718], [1.621, 2.513, 4.833], [5.96, 8.024, 3.359], [10.376, 1.04, 3.216], [0.759, 7.603, 0.304], [2.559, 7.028, 2.009], [4.856, 5.639, 2.968], [5.415, 7.049, 5.825], [5.906, 8.283, 7.979], [5.723, 3.354, 3.912], [7.166, 0.006, 6.418], [8.073, 0.962, 1.584], [1.002, 7.499, 5.726], [6.659, 4.25, 1.588], [5.03, 1.386, 5.526], [3.175, 9.383, 0.155], [6.802, 0.389, 3.836], [4.378, 6.122, 8.097], [1.897, 2.771, 10.172], [2.361, 4.957, 3.915], [3.483, 7.806, 4.357], [5.589, 10.555, 1.544], [7.541, 9.936, 8.964], [1.213, 10.723, 1.568], [9.521, 0.033, 7.609], [8.07, 7.205, 9.13], [10.297, 6.25, 7.585], [2.085, 10.27, 4.299], [4.19, 3.35, 1.789], [8.68, 5.108, 0.041], [6.026, 8.442, 10.517], [3.788, 3.696, 5.775], [1.186, 10.211, 6.769]], "Si": [[6.066, 0.182, 5.249], [7.456, 7.842, 2.771], [6.96, 8.421, 9.198], [2.276, 3.967, 5.186], [7.93, 0.259, 7.823], [5.347, 4.174, 2.56], [7.926, 5.235, 1.463], [0.4, 2.693, 9.534], [0.33, 0.169, 7.95], [5.065, 8.117, 4.67], [9.605, 6.149, 3.599], [7.011, 10.711, 2.291], [4.756, 7.431, 7.278], [6.848, 3.23, 7.954], [0.362, 6.033, 6.204], [1.106, 6.592, 1.543], [5.196, 2.995, 5.385]], "Ta": [[2.498, 3.713, 0.944], [2.147, 8.995, 5.679], [9.14, 5.524, 8.983], [9.95, 0.706, 1.332], [1.26, 9.452, 0.195]], "Ti": [[1.384, 1.214, 3.511]]}}, "run_times": ["a learned potential's quench at 7 K/ps in LAMMPS, 4 melts to a run, 4 runs (398 to 403 atoms): 3,275 to 3,586 s each on 4 vCPUs (AMD EPYC).", "a learned potential's quench of 6 small cells in LAMMPS (81 atoms): 210 s on 4 vCPUs (AMD EPYC).", "r²SCAN relaxation, 6 runs (78 to 81 atoms): 35 to 76 s each on 16 vCPUs (Intel Xeon).", "r²SCAN single point, 6 runs (78 to 81 atoms): 9 to 23 s each on 16 vCPUs (Intel Xeon).", "HSE06 single point, 6 runs (78 to 81 atoms): 20 to 34 s each on 16 vCPUs (Intel Xeon)."]}